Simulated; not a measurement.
{"series": "Reactions with CH3OH in the gas: protolysis, by its H–CH3O, at a precursor's CH3CH(CH3)O", "what_changes": "the precursor, which may be a fragment of one or the product of its earlier exchanges, and may never have been made", "about": "These values are gathered from the members' own records, and the series may have further members that aren't given here. A pair of members is compared in the methods that have both. The methods disagree on it if two put it in opposite orders, each by more than any stated margin, and it's otherwise too close to tell if one is within that margin. Signs are counted likewise. A percentage is null where the mean size is within the margin. Agreement between methods doesn't show that they're right.", "quantities": [{"quantity": "the reaction's enthalpy at 298 K, in kJ/mol", "methods_and_checks": ["Single points in def2-TZVPD in PySCF, on ωB97X-D3(BJ) structures (or in a few cases ωB97X-V's) that the learned potential OrbMol-v2 proposed, with harmonic thermal terms. Each is one reaction of free molecules in the gas, which was listed by rule, and the pair may react faster in another way. Against measurements on small molecules, ωB97M-V missed three of our five marks. Its reaction enthalpies are off by 7 kJ/mol on average (8%) in 27 cases with no transition metal, which passed, and by 20 (24%) in 14 with one, which missed. Its 16 rates of abstraction are off threefold on average, which passed. Its 12 other rates are off twentyfold, and their changes between like cases by 106%, which missed. The worst are its only two of transition metals: Ti(NMe2)4 with NH3 is ten million times too slow, for no known reason, and Fe(CO)4 with H2, which changes spin, 20,000 times too fast. Its 20 activation energies are off by 7 kJ/mol (42%), which missed. In that order CCSD(T), which lacks that Ti case, is off by 6%, 16%, elevenfold, eightfold and 21%. Four more cases have no calculated rate. Nearly all the rates are of silanes and germanes, and none is of Mo, W, Ru, Rh or Ir, nor of an exchange between centres, a silylation, an addition to an oxo or a transfer of O."], "members": [{"member": "Al(CH3CH(CH3)O)(CH3)2 + CH3OH → Al(CH3O)(CH3)2 + CH3CH(CH3)OH", "note": "Its own record has doubts.", "ωB97M-V": 1.2, "PW6B95-D3(BJ)": 0.9, "PBE0-D3(BJ)": 1.1, "r²SCAN-D4": 0.7}, {"member": "Ti(CH3CH(CH3)O)4 + CH3OH → Ti(CH3CH(CH3)O)3(CH3O) + CH3CH(CH3)OH", "ωB97M-V": 4.8, "PW6B95-D3(BJ)": 4.8, "PBE0-D3(BJ)": 4.7, "r²SCAN-D4": 2.8}], "agreement": {"margin": 4.0, "all methods": {"on_each_member's_sign": {"agree": 0, "disagree": 0, "too_close_to_tell": 2}, "on_each_pair's_order": {"agree": 0, "disagree": 0, "too_close_to_tell": 1}}, "PW6B95-D3(BJ) against ωB97M-V": {"on_each_member's_sign": {"agree": 1, "disagree": 0, "too_close_to_tell": 1}, "on_each_pair's_order": {"agree": 0, "disagree": 0, "too_close_to_tell": 1}, "mean_difference": -0.15, "mean_absolute_difference_as_percent_of_the_mean_size": null, "mean_absolute_difference_in_changes_between_members_as_percent_of_their_mean_size": null}, "PBE0-D3(BJ) against ωB97M-V": {"on_each_member's_sign": {"agree": 1, "disagree": 0, "too_close_to_tell": 1}, "on_each_pair's_order": {"agree": 0, "disagree": 0, "too_close_to_tell": 1}, "mean_difference": -0.1, "mean_absolute_difference_as_percent_of_the_mean_size": null, "mean_absolute_difference_in_changes_between_members_as_percent_of_their_mean_size": null}, "r²SCAN-D4 against ωB97M-V": {"on_each_member's_sign": {"agree": 0, "disagree": 0, "too_close_to_tell": 2}, "on_each_pair's_order": {"agree": 0, "disagree": 0, "too_close_to_tell": 1}, "mean_difference": -1.25, "mean_absolute_difference_as_percent_of_the_mean_size": null, "mean_absolute_difference_in_changes_between_members_as_percent_of_their_mean_size": null}}}, {"quantity": "the enthalpy of the fastest path's highest saddle over the free reactants at 298 K, in kJ/mol", "methods_and_checks": ["Single points in def2-TZVPD in PySCF, on ωB97X-D3(BJ) structures (or in a few cases ωB97X-V's) that the learned potential OrbMol-v2 proposed, with harmonic thermal terms. Each is one reaction of free molecules in the gas, which was listed by rule, and the pair may react faster in another way. Against measurements on small molecules, ωB97M-V missed three of our five marks. Its reaction enthalpies are off by 7 kJ/mol on average (8%) in 27 cases with no transition metal, which passed, and by 20 (24%) in 14 with one, which missed. Its 16 rates of abstraction are off threefold on average, which passed. Its 12 other rates are off twentyfold, and their changes between like cases by 106%, which missed. The worst are its only two of transition metals: Ti(NMe2)4 with NH3 is ten million times too slow, for no known reason, and Fe(CO)4 with H2, which changes spin, 20,000 times too fast. Its 20 activation energies are off by 7 kJ/mol (42%), which missed. In that order CCSD(T), which lacks that Ti case, is off by 6%, 16%, elevenfold, eightfold and 21%. Four more cases have no calculated rate. Nearly all the rates are of silanes and germanes, and none is of Mo, W, Ru, Rh or Ir, nor of an exchange between centres, a silylation, an addition to an oxo or a transfer of O."], "members": [{"member": "Al(CH3CH(CH3)O)(CH3)2 + CH3OH → Al(CH3O)(CH3)2 + CH3CH(CH3)OH", "note": "Its own record has doubts.", "ωB97M-V": -64.0, "PW6B95-D3(BJ)": -61.0, "PBE0-D3(BJ)": -69.8, "r²SCAN-D4": -75.9}, {"member": "Ti(CH3CH(CH3)O)4 + CH3OH → Ti(CH3CH(CH3)O)3(CH3O) + CH3CH(CH3)OH", "ωB97M-V": 1.9, "PW6B95-D3(BJ)": 9.3, "PBE0-D3(BJ)": 0.4, "r²SCAN-D4": -9.0}], "agreement": {"margin": 4.0, "all methods": {"on_each_member's_sign": {"agree": 1, "disagree": 1}, "on_each_pair's_order": {"agree": 1, "disagree": 0}}, "PW6B95-D3(BJ) against ωB97M-V": {"on_each_member's_sign": {"agree": 1, "disagree": 0, "too_close_to_tell": 1}, "on_each_pair's_order": {"agree": 1, "disagree": 0}, "mean_difference": 5.2, "mean_absolute_difference_as_percent_of_the_mean_size": 15.8, "mean_absolute_difference_in_changes_between_members_as_percent_of_their_mean_size": 6.7}, "PBE0-D3(BJ) against ωB97M-V": {"on_each_member's_sign": {"agree": 1, "disagree": 0, "too_close_to_tell": 1}, "on_each_pair's_order": {"agree": 1, "disagree": 0}, "mean_difference": -3.65, "mean_absolute_difference_as_percent_of_the_mean_size": 11.1, "mean_absolute_difference_in_changes_between_members_as_percent_of_their_mean_size": 6.5}, "r²SCAN-D4 against ωB97M-V": {"on_each_member's_sign": {"agree": 1, "disagree": 0, "too_close_to_tell": 1}, "on_each_pair's_order": {"agree": 1, "disagree": 0}, "mean_difference": -11.4, "mean_absolute_difference_as_percent_of_the_mean_size": 34.6, "mean_absolute_difference_in_changes_between_members_as_percent_of_their_mean_size": 1.5}}}]}